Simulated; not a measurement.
{"material": "Ccce AuSn₄(001) on P4₂/m La₂Pd₂O₅(100)", "family": "metals on semiconductors and insulators", "design": {"substrate": "La2Pd2O5", "film": "AuSn4", "fit": 1}, "method": "One abrupt interface between two stoichiometric slabs in vacuum, at 0 K, with the film strained to the substrate. Indices are on the axes of each space group's standard setting. Each crystal was relaxed beforehand in r²SCAN+rVV10 in VASP. The learned potential PET-MAD ranked its faces and endings, and with D3 chose the arrangement, and but for magnetic metals and some other magnets set the film's thinning and inner displacements and each slab's far face, which DFT holds as they are. r²SCAN+rVV10 in our DFT code (PAW, 480 eV, dipole correction) relaxed up to 6 Å on each side of the interface, and the same atoms of each slab alone, for up to three pairs of endings. The values are those of the pair with the highest work of separation less the cost of its two cuts, which is the potential's less what the bare slabs gain in DFT. Band edges are those of the unstrained bulk crystals in HSE06, plus any spin–orbit shift from r²SCAN in VASP, lined up by the atoms' potentials in each slab's middle, and followed to the interface along any field there.", "check_against_measurements": {"summary": "The barriers were compared with published measurements on 249 pairs, whatever face was measured and with a pair's two barriers related by its measured gap, and were 0.45 eV off for electrons and 0.53 for holes (root mean square), with the largest misses on wide gaps. Their differences between two substrates under one metal beat predicting none, though for electrons only narrowly without the gaps of over 5 eV, but those between two metals on one substrate didn't: they were 0.44 eV off against 0.38, though 70% of those measured at 0.2 eV or more had the right sign. The works were compared with those of 62 pairs, mostly from liquid drops on ceramics or glass and then raised by 28% (the median by which the solid metals' calculated surface energies exceed their liquids' measured surface tensions), and were 0.76 J/m² too high on average, most of all on nitrides, SiC and diamond, and their differences were worse than predicting none (1.04 against 0.54 J/m²). The dipole is unchecked. Where two metals' barriers were calculated to differ by 0.65 eV or more, the measured difference was typically a third of that, so a ranking of metals is the calculation's, and may not hold in real contacts. The 25 electron barriers that were calculated at 0.6 eV or less, with 1.5 eV or more for holes, were 0.5 eV too low on average. About a fifth of the library was added after this comparison: most of its magnets, ordered alloys and semimetals, every crystal of over 24 atoms, and those with Pr, Nd or a noble gas. Eleven electron barriers with those metals, seven of them Cr's, were then 0.77 eV off, or 0.43 without Cr on BN, which was 2.2 eV too low. Three more were stopped unfinished.", "properties": {"electron barrier": {"bar": "missed, with an error in a change of substrate of 0.63 eV, against a bar of 0.40 and 1.31 for predicting no change", "least_change_taken_as_resolved": "0.65 eV"}, "hole barrier": {"bar": "missed, with an error in a change of substrate of 0.80 eV, against a bar of 0.40 and 1.71 for predicting no change", "least_change_taken_as_resolved": "0.8 eV"}}, "failed": {"a barrier's change between two metals on one substrate": "an error of 0.44 eV, against a bar of 0.40 and 0.38 for predicting no change", "work of separation": "an error in a change of 1.04 J/m², against a bar of 0.45 and 0.54 for predicting no change"}}, "known_limit": "Against measurements of liquid metals on crystals with a gap, this method's works of separation did worse than predicting no change. They are those of ideal, clean faces, and can be many times the measured ones, above all on diamond, SiC and nitrides.", "warnings": ["Nothing tests how far the two crystals would react in time, or whether this interface could be grown. Other faces, endings or oxygen contents can give very different values."], "caution": "Some of these results are doubtful; see the notes after them.", "substrate": {"formula": "La2Pd2O5", "space_group": "P4_2/m", "lattice_lengths_A": [6.678, 6.678, 5.611], "face": "(100)", "cells_in_the_ending": 1, "outer_planes_before_relaxing": "O, La at 0.7 Å, O₂ at 1.3 Å, La at 1.8 Å (the cut goes through a plane of O₂, and leaves it partly filled, with O)", "on_the_relaxed_bare_face": "each element's outermost atom lies at a depth of 0.0 Å for O, 0.7 Å for La and 2.0 Å for Pd", "hse06_gap_eV": 2.86, "r2scan_rvv10_gap_without_spin_orbit_coupling_eV": 1.48, "spin_orbit_coupling_included": true, "bare_ionisation_energy_eV": 5.47, "bare_electron_affinity_eV": 2.61}, "film": {"formula": "AuSn4", "space_group": "Ccce", "lattice_lengths_A": [6.533, 11.803, 6.516], "face": "(001)", "cells_in_the_ending": 1, "outer_planes_before_relaxing": "Sn₂, Au at 1.1 Å, Sn₂ at 2.2 Å", "on_the_relaxed_bare_face": "each element's outermost atom lies at a depth of 0.0 Å for Sn and 1.4 Å for Au", "note": "The lattice lengths are the unstrained crystal's, and the bare levels the strained film's.", "bare_work_function_eV": 4.41}, "fit": "2 cells of AuSn₄(001) on 2 of La₂Pd₂O₅(100), with [1-10] along [010], in 74.9 Å² and 184 atoms; the film is strained by +0.5% and −3.3% in the plane and +1.6% along its normal", "values": {"electron_barrier_eV": 0.58, "hole_barrier_eV": 2.28, "work_of_separation_J_per_m2": 0.89, "shortest_distance_across_A": 2.05, "interface_dipole_eV": 1.22}, "standard_errors": {"electron_barrier_eV": 0.2, "hole_barrier_eV": 0.2, "interface_dipole_eV": 0.2}, "definitions": {"electron_barrier_eV": "The substrate's conduction edge less the Fermi level.", "hole_barrier_eV": "The Fermi level less the substrate's valence edge.", "work_of_separation_J_per_m2": "The energy to part the interface into two relaxed slabs, with the film still strained.", "shortest_distance_across_A": "The shortest distance between an atom of the substrate and one of the film.", "interface_dipole_eV": "How far joining raises the film's levels against the substrate's, from where a common vacuum level puts them.", "standard_errors": "Rough allowances for tied endings, a field in a slab, charge in r²SCAN's bands or a semimetal's gap on the k-mesh. They aren't statistical, and leave out the method's own error."}, "search": ["the learned potential PET-MAD, with D3's dispersion, relaxed 32 placings, and has a work of separation of 0.98 J/m² for this one", "La₂Pd₂O₅ ends, before relaxing and in one cell of its face, in O, La at 0.7 Å, O₂ at 1.3 Å, La at 1.8 Å (the cut goes through a plane of O₂, and leaves it partly filled, with O)", "AuSn₄ ends, before relaxing and in one cell of its face, in Sn₂, Au at 1.1 Å, Sn₂ at 2.2 Å"], "other_endings": [], "bonding": "shortest distance across 2.05 Å (Sn–O, the film's atom first); contacts within 1.17 times their covalent radii and 0.7 Å of both atoms' shortest: Sn–O 2.7 per nm² at 2.05–2.09 Å, Sn–La 2.7 per nm² at 3.51–3.70 Å, Au–La 2.7 per nm² at 3.87–3.93 Å", "structure": {"cell_A": [[0.0, 6.678, 0.0], [-11.222, 0.0, 0.0], [0.0, 0.0, 53.76]], "symbols": "O La O O La Pd O O Pd Pd O O Pd La O O La O O La O O La Pd Pd O O Pd O O Pd La O O La O O La O O La Pd Pd O O Pd O O Pd La O O La O O La O O La Pd Pd O O Pd O O Pd La O O La O O La O O La Pd O O Pd Pd O O Pd La O O La O O La O O La Pd Pd O O Pd O O Pd La O O La O O La O O La Pd Pd O O Pd O O Pd La O O La O O La O O La Pd Pd O O Pd O O Pd La O O La O Sn Sn Au Sn Sn Sn Sn Au Sn Sn Sn Sn Au Sn Sn Sn Sn Au Sn Sn Sn Sn Au Sn Sn Sn Sn Au Sn Sn Sn Sn Au Sn Sn Sn Sn Au Sn Sn", "substrate_atoms": 144, "positions_from_the_learned_potential_A": [[-1.53, 0.41, 6.82], [-5.77, 1.92, 7.53], [-1.37, 3.91, 8.1], [-4.19, 3.99, 8.05], [-2.63, 5.96, 8.35], [-2.85, 2.7, 8.81], [-4.23, 1.31, 9.34], [-1.47, 1.35, 9.47], [-5.56, 4.63, 9.38], [-5.61, 2.06, 10.69], [-1.43, 5.35, 10.61], [-4.14, 5.35, 10.65], [-2.79, 4.0, 11.3], [-2.81, 0.71, 11.6], [-4.23, 2.72, 12.02], [-1.35, 2.72, 12.04], [-5.61, 4.92, 12.65], [-1.4, 0.0, 13.36], [-4.21, 0.0, 13.36], [-5.61, 1.76, 14.07], [-1.36, 3.97, 14.7], [-4.25, 3.97, 14.7], [-2.81, 5.96, 15.12], [-2.81, 2.7, 15.42], [-5.61, 4.61, 16.06], [-4.17, 1.34, 16.06], [-1.45, 1.34, 16.06], [-5.61, 2.06, 17.33], [-1.45, 5.34, 17.33], [-4.17, 5.34, 17.33], [-2.81, 3.97, 17.97], [-2.81, 0.71, 18.28], [-4.25, 2.7, 18.7], [-1.36, 2.7, 18.7], [-5.61, 4.92, 19.32], [-1.4, 0.0, 20.04], [-4.21, 0.0, 20.04], [-5.61, 1.76, 20.75], [-1.36, 3.97, 21.38], [-4.25, 3.97, 21.38], [-2.81, 5.96, 21.8], [-2.81, 2.7, 22.1], [-5.61, 4.61, 22.74], [-4.17, 1.34, 22.74], [-1.45, 1.34, 22.74], [-5.61, 2.06, 24.01], [-1.45, 5.34, 24.01], [-4.17, 5.34, 24.01], [-2.81, 3.97, 24.65], [-2.81, 0.71, 24.96], [-4.25, 2.7, 25.38], [-1.36, 2.7, 25.38], [-5.61, 4.92, 26.0], [-1.4, 0.0, 26.72], [-4.21, 0.0, 26.72], [-5.61, 1.76, 27.43], [-1.36, 3.97, 28.09], [-4.27, 3.97, 28.07], [-2.8, 5.94, 28.44], [-2.82, 2.69, 28.77], [-5.6, 4.67, 29.45], [-4.16, 1.31, 29.44], [-1.48, 1.3, 29.41], [-5.63, 2.04, 30.68], [-1.36, 5.4, 30.81], [-4.14, 5.36, 30.69], [-2.75, 4.02, 31.31], [-2.86, 0.78, 31.55], [-4.22, 2.74, 31.96], [-1.37, 2.69, 31.99], [-5.46, 4.65, 32.63], [-3.91, 6.3, 33.28], [-7.14, 0.41, 6.82], [-0.16, 1.92, 7.53], [-6.98, 3.91, 8.1], [-9.8, 3.99, 8.05], [-8.24, 5.96, 8.35], [-8.46, 2.7, 8.81], [-9.84, 1.31, 9.34], [-7.08, 1.35, 9.47], [-11.17, 4.63, 9.38], [-0.0, 2.06, 10.69], [-7.04, 5.35, 10.61], [-9.75, 5.35, 10.65], [-8.4, 4.0, 11.3], [-8.42, 0.71, 11.6], [-9.84, 2.72, 12.02], [-6.96, 2.72, 12.04], [0.0, 4.92, 12.65], [-7.01, 0.0, 13.36], [-9.82, 0.0, 13.36], [0.0, 1.76, 14.07], [-6.97, 3.97, 14.7], [-9.86, 3.97, 14.7], [-8.42, 5.96, 15.12], [-8.42, 2.7, 15.42], [0.0, 4.61, 16.06], [-9.78, 1.34, 16.06], [-7.06, 1.34, 16.06], [0.0, 2.06, 17.33], [-7.06, 5.34, 17.33], [-9.78, 5.34, 17.33], [-8.42, 3.97, 17.97], [-8.42, 0.71, 18.28], [-9.86, 2.7, 18.7], [-6.97, 2.7, 18.7], [0.0, 4.92, 19.32], [-7.01, 0.0, 20.04], [-9.82, 0.0, 20.04], [0.0, 1.76, 20.75], [-6.97, 3.97, 21.38], [-9.86, 3.97, 21.38], [-8.42, 5.96, 21.8], [-8.42, 2.7, 22.1], [0.0, 4.61, 22.74], [-9.78, 1.34, 22.74], [-7.06, 1.34, 22.74], [0.0, 2.06, 24.01], [-7.06, 5.34, 24.01], [-9.78, 5.34, 24.01], [-8.42, 3.97, 24.65], [-8.42, 0.71, 24.96], [-9.86, 2.7, 25.38], [-6.97, 2.7, 25.38], [0.0, 4.92, 26.0], [-7.01, 0.0, 26.72], [-9.82, 0.0, 26.72], [0.0, 1.76, 27.43], [-6.97, 3.98, 28.1], [-9.87, 3.97, 28.07], [-8.41, 5.95, 28.46], [-8.42, 2.69, 28.78], [-11.21, 4.67, 29.43], [-9.76, 1.3, 29.44], [-7.08, 1.32, 29.43], [-0.02, 2.03, 30.65], [-6.94, 5.41, 30.85], [-9.75, 5.37, 30.68], [-8.35, 4.03, 31.32], [-8.49, 0.78, 31.61], [-9.83, 2.75, 31.93], [-6.98, 2.71, 32.04], [-11.09, 4.62, 32.59], [-9.6, 6.33, 33.33], [-6.61, 1.37, 46.94], [-5.77, 4.75, 46.94], [-8.99, 1.39, 45.6], [-10.22, 3.86, 44.89], [-2.16, 2.26, 44.9], [-7.28, 2.11, 43.57], [-5.11, 4.01, 43.58], [-0.58, 3.06, 42.57], [-9.17, 3.24, 41.46], [-3.22, 2.89, 41.46], [-6.36, 1.56, 40.34], [-6.02, 4.56, 40.35], [-9.01, 1.41, 39.23], [-10.03, 3.82, 38.2], [-2.31, 2.32, 38.13], [-7.27, 2.15, 37.0], [-4.93, 3.98, 36.8], [-0.51, 3.12, 36.13], [-9.23, 2.91, 35.0], [-2.87, 3.15, 34.8], [-1.0, 4.71, 46.94], [-0.16, 1.42, 46.94], [-3.38, 4.73, 45.6], [-4.61, 0.52, 44.89], [-7.77, 5.6, 44.9], [-1.67, 5.45, 43.57], [-10.72, 0.67, 43.58], [-6.19, 6.4, 42.57], [-3.56, 6.57, 41.46], [-8.83, 6.23, 41.46], [-0.75, 4.9, 40.34], [-0.41, 1.22, 40.35], [-3.37, 4.7, 39.19], [-4.54, 0.41, 38.34], [-7.83, 5.7, 38.34], [-1.79, 5.55, 36.88], [-10.58, 0.63, 36.95], [-6.21, 6.38, 36.14], [-3.78, 0.36, 35.15], [-8.72, 5.85, 35.12]], "relaxed_positions_A": [[-1.53, 0.41, 6.82], [-5.77, 1.92, 7.53], [-1.37, 3.91, 8.1], [-4.19, 3.99, 8.05], [-2.63, 5.96, 8.35], [-2.85, 2.7, 8.81], [-4.23, 1.31, 9.34], [-1.47, 1.35, 9.47], [-5.56, 4.63, 9.38], [-5.61, 2.06, 10.69], [-1.43, 5.35, 10.61], [-4.14, 5.35, 10.65], [-2.79, 4.0, 11.3], [-2.81, 0.71, 11.6], [-4.23, 2.72, 12.02], [-1.35, 2.72, 12.04], [-5.61, 4.92, 12.65], [-1.4, 0.0, 13.36], [-4.21, 0.0, 13.36], [-5.61, 1.76, 14.07], [-1.36, 3.97, 14.7], [-4.25, 3.97, 14.7], [-2.81, 5.96, 15.12], [-2.81, 2.7, 15.42], [-5.61, 4.61, 16.06], [-4.17, 1.34, 16.06], [-1.45, 1.34, 16.06], [-5.61, 2.06, 17.33], [-1.45, 5.34, 17.33], [-4.17, 5.34, 17.33], [-2.81, 3.97, 17.97], [-2.81, 0.71, 18.28], [-4.25, 2.7, 18.7], [-1.36, 2.7, 18.7], [-5.61, 4.92, 19.32], [-1.4, 0.0, 20.04], [-4.21, 0.0, 20.04], [-5.61, 1.76, 20.75], [-1.36, 3.97, 21.38], [-4.25, 3.97, 21.38], [-2.81, 5.96, 21.8], [-2.81, 2.7, 22.1], [-5.61, 4.61, 22.74], [-4.17, 1.34, 22.74], [-1.45, 1.34, 22.74], [-5.61, 2.06, 24.01], [-1.45, 5.34, 24.01], [-4.17, 5.34, 24.01], [-2.81, 3.97, 24.65], [-2.81, 0.71, 24.96], [-4.25, 2.7, 25.38], [-1.36, 2.7, 25.38], [-5.61, 4.92, 26.0], [-1.4, 0.0, 26.72], [-4.21, 0.0, 26.72], [-5.61, 1.76, 27.43], [-1.36, 3.97, 28.07], [-4.28, 3.97, 28.06], [-2.8, 5.95, 28.46], [-2.82, 2.69, 28.76], [-5.61, 4.65, 29.45], [-4.16, 1.32, 29.43], [-1.48, 1.3, 29.39], [-5.64, 2.05, 30.67], [-1.37, 5.4, 30.79], [-4.16, 5.36, 30.68], [-2.77, 4.01, 31.28], [-2.87, 0.79, 31.56], [-4.24, 2.74, 31.96], [-1.39, 2.69, 31.98], [-5.46, 4.64, 32.68], [-3.83, 6.24, 33.27], [-7.14, 0.41, 6.82], [-0.16, 1.92, 7.53], [-6.98, 3.91, 8.1], [-9.8, 3.99, 8.05], [-8.24, 5.96, 8.35], [-8.46, 2.7, 8.81], [-9.84, 1.31, 9.34], [-7.08, 1.35, 9.47], [-11.17, 4.63, 9.38], [-0.0, 2.06, 10.69], [-7.04, 5.35, 10.61], [-9.75, 5.35, 10.65], [-8.4, 4.0, 11.3], [-8.42, 0.71, 11.6], [-9.84, 2.72, 12.02], [-6.96, 2.72, 12.04], [0.0, 4.92, 12.65], [-7.01, 0.0, 13.36], [-9.82, 0.0, 13.36], [0.0, 1.76, 14.07], [-6.97, 3.97, 14.7], [-9.86, 3.97, 14.7], [-8.42, 5.96, 15.12], [-8.42, 2.7, 15.42], [0.0, 4.61, 16.06], [-9.78, 1.34, 16.06], [-7.06, 1.34, 16.06], [0.0, 2.06, 17.33], [-7.06, 5.34, 17.33], [-9.78, 5.34, 17.33], [-8.42, 3.97, 17.97], [-8.42, 0.71, 18.28], [-9.86, 2.7, 18.7], [-6.97, 2.7, 18.7], [0.0, 4.92, 19.32], [-7.01, 0.0, 20.04], [-9.82, 0.0, 20.04], [0.0, 1.76, 20.75], [-6.97, 3.97, 21.38], [-9.86, 3.97, 21.38], [-8.42, 5.96, 21.8], [-8.42, 2.7, 22.1], [0.0, 4.61, 22.74], [-9.78, 1.34, 22.74], [-7.06, 1.34, 22.74], [0.0, 2.06, 24.01], [-7.06, 5.34, 24.01], [-9.78, 5.34, 24.01], [-8.42, 3.97, 24.65], [-8.42, 0.71, 24.96], [-9.86, 2.7, 25.38], [-6.97, 2.7, 25.38], [0.0, 4.92, 26.0], [-7.01, 0.0, 26.72], [-9.82, 0.0, 26.72], [0.0, 1.76, 27.43], [-6.98, 3.98, 28.08], [-9.87, 3.97, 28.06], [-8.41, 5.96, 28.47], [-8.42, 2.69, 28.78], [-11.21, 4.64, 29.43], [-9.75, 1.31, 29.43], [-7.09, 1.31, 29.42], [-0.02, 2.04, 30.64], [-6.96, 5.4, 30.85], [-9.76, 5.36, 30.68], [-8.37, 4.02, 31.31], [-8.52, 0.78, 31.65], [-9.85, 2.75, 31.93], [-7.0, 2.71, 32.03], [-11.13, 4.62, 32.62], [-9.7, 6.36, 33.31], [-6.61, 1.36, 46.94], [-5.78, 4.74, 46.94], [-9.0, 1.38, 45.6], [-10.23, 3.84, 44.9], [-2.17, 2.25, 44.9], [-7.29, 2.1, 43.57], [-5.12, 3.99, 43.58], [-0.59, 3.05, 42.58], [-9.17, 3.22, 41.47], [-3.23, 2.88, 41.47], [-6.36, 1.55, 40.35], [-6.03, 4.55, 40.35], [-9.02, 1.38, 39.25], [-10.02, 3.82, 38.24], [-2.28, 2.31, 38.15], [-7.24, 2.17, 37.05], [-4.9, 4.03, 36.79], [-0.49, 3.13, 36.15], [-9.21, 2.95, 35.04], [-2.84, 3.11, 34.8], [-1.0, 4.7, 46.94], [-0.17, 1.4, 46.94], [-3.39, 4.72, 45.6], [-4.62, 0.5, 44.9], [-7.78, 5.59, 44.9], [-1.68, 5.44, 43.57], [-10.73, 0.66, 43.58], [-6.2, 6.38, 42.58], [-3.56, 6.56, 41.47], [-8.84, 6.22, 41.47], [-0.75, 4.89, 40.35], [-0.42, 1.21, 40.35], [-3.38, 4.69, 39.2], [-4.54, 0.41, 38.35], [-7.79, 5.7, 38.32], [-1.76, 5.54, 36.89], [-10.57, 0.63, 36.92], [-6.19, 6.42, 36.11], [-3.73, 0.34, 35.16], [-8.69, 5.9, 35.08]], "largest_force_eV_per_A": 0.016}, "notes_on_the_results": {"warnings": ["La₂Pd₂O₅'s bare levels, and so the dipole, are those of its partly filled plane, and may be far from a real surface's. So may the line-up, where the crystals hardly bond.", "The Fermi level has reached r²SCAN's own conduction band, whose carriers hold it back, so the barriers are less sure. The edges are read just behind the relaxed atoms."]}, "run_times": ["structure search with the learned potential PET-MAD and D3 (184 atoms): 342 s on 16 vCPUs (AMD EPYC).", "r²SCAN+rVV10 potentials and edges of a bulk crystal in our DFT code (18 atoms): 8 s on 16 vCPUs (AMD EPYC).", "HSE06 band edges of a bulk crystal in our DFT code (18 atoms): 20 s on 16 vCPUs (Intel Xeon).", "r²SCAN+rVV10 relaxation of a slab in our DFT code, 3 runs (40 to 184 atoms): 59 to 1,045 s each on 16 vCPUs (AMD EPYC).", "r²SCAN+rVV10 single point of a slab in our DFT code (184 atoms): 750 s on 60 vCPUs (Intel Xeon).", "r²SCAN+rVV10 single point of a slab in our DFT code, 2 runs (40 to 144 atoms): 64 to 214 s each on 16 vCPUs (AMD EPYC)."]}